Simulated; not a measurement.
{"series": "Wet etching by H₂PO₄⁻, with 3 further water molecules: Si–OSiH₃, with F or OSiH₃ on the centre", "what_changes": "the number of OSiH₃ groups on the centre", "about": "These values are gathered from the members' own records, and the series may have further members that aren't given here. A pair of members is compared in the methods that have both. The methods disagree on it if two put it in opposite orders, each by more than any stated margin, and it's otherwise too close to tell if one is within that margin. Signs are counted likewise. A percentage is null where the mean size is within the margin. Agreement between methods doesn't show that they're right.", "quantities": [{"quantity": "the free-energy barrier at 25 °C, in kJ/mol, as the largest rise from the separate reactants, their complex or an intermediate", "methods_and_checks": ["Each cluster is a free molecule, whose name gives the bond that breaks after a dash, or as atoms 1 and 2 of its SMILES, and one step's rate isn't a film's etch rate. The functionals' values are def2-TZVPD single points by PySCF 2.15.1, in SMD water unless another continuum is named, on B3LYP-D4's structures, which a learned potential proposed, and with B3LYP-D4's vibrations. Any CCSD(T) is Psi4 1.11's DLPNO, with MP2's correction to the basis limit and ωB97M-V's solvation. The separate reactants are the cluster alone, and the etchant with its waters, each at 1 mol/L but for water, which is pure. Every method's barrier is along the path whose top is the lowest found by ωB97M-V, though it may start from a minimum beside that path, and every method's highest free energy is on that same path, which needn't be the lowest by the other methods. These calculations missed their check against measurements. ωB97M-V's barriers are 13 kJ/mol (17%) off on average for molecules in water, and order 49 of 53 clearly different pairs rightly, but its differences are about as far off as the measured ones are large. Against films' etch rates it's 27 kJ/mol (30%) off for Si, Ge and their compounds, and 44 (54%) too low for metals' oxides. It orders only 24 of 35 clear pairs of films rightly, and wrongly makes nitride faster than silica in dilute HF, and Ge slower than Si in H₂O₂."], "members": [{"member": "SiF₃–OSiH₃", "note": "Associative.", "ωB97M-V": 28.5, "PBE0-D3(BJ)": 30.0, "r²SCAN-D4": 29.8, "LC-ωPBE-D3(BJ)": 30.7, "ωB97M-V in C-PCM": 28.5}, {"member": "Si(OSiH₃)F₂–OSiH₃", "note": "Associative.", "ωB97M-V": 38.4, "PBE0-D3(BJ)": 46.5, "r²SCAN-D4": 38.8, "LC-ωPBE-D3(BJ)": 39.0, "ωB97M-V in C-PCM": 41.6}, {"member": "Si(OSiH₃)₂F–OSiH₃", "note": "Associative.", "ωB97M-V": 42.5, "PBE0-D3(BJ)": 40.9, "r²SCAN-D4": 36.2, "LC-ωPBE-D3(BJ)": 35.5, "ωB97M-V in C-PCM": 42.4}, {"member": "Si(OSiH₃)₃–OSiH₃", "note": "Associative.", "ωB97M-V": 59.7, "PBE0-D3(BJ)": 61.1, "r²SCAN-D4": 58.3, "LC-ωPBE-D3(BJ)": 52.2, "ωB97M-V in C-PCM": 63.0}], "agreement": {"margin": 4.0, "all methods": {"on_each_member's_sign": {"agree": 4, "disagree": 0}, "on_each_pair's_order": {"agree": 5, "disagree": 1}}, "PBE0-D3(BJ) against ωB97M-V": {"on_each_member's_sign": {"agree": 4, "disagree": 0}, "on_each_pair's_order": {"agree": 5, "disagree": 1}, "mean_difference": 2.35, "mean_absolute_difference_as_percent_of_the_mean_size": 7.5, "mean_absolute_difference_in_changes_between_members_as_percent_of_their_mean_size": 29.9}, "r²SCAN-D4 against ωB97M-V": {"on_each_member's_sign": {"agree": 4, "disagree": 0}, "on_each_pair's_order": {"agree": 5, "disagree": 0, "too_close_to_tell": 1}, "mean_difference": -1.5, "mean_absolute_difference_as_percent_of_the_mean_size": 5.6, "mean_absolute_difference_in_changes_between_members_as_percent_of_their_mean_size": 25.2}, "LC-ωPBE-D3(BJ) against ωB97M-V": {"on_each_member's_sign": {"agree": 4, "disagree": 0}, "on_each_pair's_order": {"agree": 5, "disagree": 0, "too_close_to_tell": 1}, "mean_difference": -2.92, "mean_absolute_difference_as_percent_of_the_mean_size": 10.2, "mean_absolute_difference_in_changes_between_members_as_percent_of_their_mean_size": 37.6}, "ωB97M-V in C-PCM against ωB97M-V": {"on_each_member's_sign": {"agree": 4, "disagree": 0}, "on_each_pair's_order": {"agree": 5, "disagree": 0, "too_close_to_tell": 1}, "mean_difference": 1.6, "mean_absolute_difference_as_percent_of_the_mean_size": 3.9, "mean_absolute_difference_in_changes_between_members_as_percent_of_their_mean_size": 13.7}}}, {"quantity": "the path's highest free energy above the separate reactants at 25 °C, in kJ/mol", "methods_and_checks": ["Each cluster is a free molecule, whose name gives the bond that breaks after a dash, or as atoms 1 and 2 of its SMILES, and one step's rate isn't a film's etch rate. The functionals' values are def2-TZVPD single points by PySCF 2.15.1, in SMD water unless another continuum is named, on B3LYP-D4's structures, which a learned potential proposed, and with B3LYP-D4's vibrations. Any CCSD(T) is Psi4 1.11's DLPNO, with MP2's correction to the basis limit and ωB97M-V's solvation. The separate reactants are the cluster alone, and the etchant with its waters, each at 1 mol/L but for water, which is pure. Every method's barrier is along the path whose top is the lowest found by ωB97M-V, though it may start from a minimum beside that path, and every method's highest free energy is on that same path, which needn't be the lowest by the other methods. These calculations missed their check against measurements. ωB97M-V's barriers are 13 kJ/mol (17%) off on average for molecules in water, and order 49 of 53 clearly different pairs rightly, but its differences are about as far off as the measured ones are large. Against films' etch rates it's 27 kJ/mol (30%) off for Si, Ge and their compounds, and 44 (54%) too low for metals' oxides. It orders only 24 of 35 clear pairs of films rightly, and wrongly makes nitride faster than silica in dilute HF, and Ge slower than Si in H₂O₂."], "members": [{"member": "SiF₃–OSiH₃", "ωB97M-V": 23.3, "PBE0-D3(BJ)": 25.8, "r²SCAN-D4": 21.6, "LC-ωPBE-D3(BJ)": 24.6, "ωB97M-V in C-PCM": 27.4}, {"member": "Si(OSiH₃)F₂–OSiH₃", "ωB97M-V": 38.4, "PBE0-D3(BJ)": 46.5, "r²SCAN-D4": 38.0, "LC-ωPBE-D3(BJ)": 39.0, "ωB97M-V in C-PCM": 38.6}, {"member": "Si(OSiH₃)₂F–OSiH₃", "ωB97M-V": 42.5, "PBE0-D3(BJ)": 40.9, "r²SCAN-D4": 36.2, "LC-ωPBE-D3(BJ)": 35.5, "ωB97M-V in C-PCM": 42.4}, {"member": "Si(OSiH₃)₃–OSiH₃", "ωB97M-V": 59.7, "PBE0-D3(BJ)": 61.1, "r²SCAN-D4": 58.3, "LC-ωPBE-D3(BJ)": 52.2, "ωB97M-V in C-PCM": 63.0}], "agreement": {"margin": 4.0, "all methods": {"on_each_member's_sign": {"agree": 4, "disagree": 0}, "on_each_pair's_order": {"agree": 5, "disagree": 1}}, "PBE0-D3(BJ) against ωB97M-V": {"on_each_member's_sign": {"agree": 4, "disagree": 0}, "on_each_pair's_order": {"agree": 5, "disagree": 1}, "mean_difference": 2.6, "mean_absolute_difference_as_percent_of_the_mean_size": 8.3, "mean_absolute_difference_in_changes_between_members_as_percent_of_their_mean_size": 26.7}, "r²SCAN-D4 against ωB97M-V": {"on_each_member's_sign": {"agree": 4, "disagree": 0}, "on_each_pair's_order": {"agree": 5, "disagree": 0, "too_close_to_tell": 1}, "mean_difference": -2.45, "mean_absolute_difference_as_percent_of_the_mean_size": 6.0, "mean_absolute_difference_in_changes_between_members_as_percent_of_their_mean_size": 15.9}, "LC-ωPBE-D3(BJ) against ωB97M-V": {"on_each_member's_sign": {"agree": 4, "disagree": 0}, "on_each_pair's_order": {"agree": 5, "disagree": 0, "too_close_to_tell": 1}, "mean_difference": -3.15, "mean_absolute_difference_as_percent_of_the_mean_size": 10.0, "mean_absolute_difference_in_changes_between_members_as_percent_of_their_mean_size": 30.0}, "ωB97M-V in C-PCM against ωB97M-V": {"on_each_member's_sign": {"agree": 4, "disagree": 0}, "on_each_pair's_order": {"agree": 5, "disagree": 0, "too_close_to_tell": 1}, "mean_difference": 1.87, "mean_absolute_difference_as_percent_of_the_mean_size": 4.7, "mean_absolute_difference_in_changes_between_members_as_percent_of_their_mean_size": 13.9}}}]}